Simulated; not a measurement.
{"material": "P2₁2₁2₁ KAs(001) on I4/mmm Sr₄As₂O(101)", "family": "junctions of semiconductors and insulators", "design": {"substrate": "Sr4As2O", "film": "KAs", "fit": 1}, "method": "One abrupt interface between two stoichiometric slabs in vacuum, at 0 K, with the film strained to the substrate. Indices are on the axes of each space group's standard setting. Each crystal was relaxed beforehand in r²SCAN+rVV10 in VASP. The learned potential PET-MAD ranked its faces and endings, and with D3 chose the arrangement, and but for magnetic metals and some other magnets set the film's thinning and inner displacements and each slab's far face, which DFT holds as they are. r²SCAN+rVV10 in our DFT code (PAW, 480 eV, dipole correction) relaxed up to 6 Å on each side of the interface, and the same atoms of each slab alone, for up to three pairs of endings. The values are those of the pair with the highest work of separation less the cost of its two cuts, which is the potential's less what the bare slabs gain in DFT. Band edges are those of the unstrained bulk crystals in HSE06, plus any spin–orbit shift from r²SCAN in VASP, lined up by the atoms' potentials in each slab's middle, and followed to the interface along any field there.", "check_against_measurements": {"summary": "The valence offsets were compared with published measurements on 103 pairs, whatever face was measured, and the conduction offsets on 40, many of them derived from measured gaps. They were 0.91 and 0.93 eV off (root mean square). Half of the valence offsets were within 0.38 eV, but 19 missed by over 1 eV, and the worst by 3.9 eV. Sorted afterwards, those with a face that is said to be made neutral by a partly filled plane, or with a warning of a field, did no better than predicting no change, and those with a gap of over 6 eV were about 1.2 eV off. The work and the dipole are unchecked. About a fifth of the library was added after this comparison: most of its magnets, ordered alloys and semimetals, every crystal of over 24 atoms, and those with Pr, Nd or a noble gas.", "properties": {"valence offset": {"bar": "missed, with a mean error in a change of 0.92 eV, against a bar of 0.35 and 1.76 for predicting no change", "least_change_taken_as_resolved": "0.95 eV"}, "conduction offset": {"bar": "missed, with a mean error in a change of 0.70 eV, against a bar of 0.35 and 1.42 for predicting no change", "least_change_taken_as_resolved": "0.95 eV"}}}, "known_limit": "Our DFT code often warns that a k-mesh, which is shifted off Γ, lacks the crystal's symmetry. For 107 bulk crystals with that warning, the HSE06 gaps were within 0.1 eV of VASP's. Its effect on the slabs is untested.", "warnings": ["Nothing tests how far the two crystals would react in time, or whether this interface could be grown. Other faces, endings or oxygen contents can give very different values."], "caution": "Some of these results are doubtful; see the notes after them.", "substrate": {"formula": "Sr4As2O", "space_group": "I4/mmm", "lattice_lengths_A": [4.839, 4.839, 16.302], "face": "(101)", "cells_in_the_ending": 1, "outer_planes_before_relaxing": "SrO, Sr at 0.8 Å, As at 1.7 Å, Sr at 2.3 Å", "on_the_relaxed_bare_face": "each element's outermost atom lies at a depth of 0.0 Å for Sr, 0.1 Å for O and 1.8 Å for As", "hse06_gap_eV": 1.75, "r2scan_rvv10_gap_without_spin_orbit_coupling_eV": 1.52, "spin_orbit_coupling_included": true, "bare_ionisation_energy_eV": 2.56, "bare_electron_affinity_eV": 0.82}, "film": {"formula": "KAs", "space_group": "P2_12_12_1", "lattice_lengths_A": [6.401, 6.633, 11.551], "face": "(001)", "cells_in_the_ending": 1, "outer_planes_before_relaxing": "K, As at 1.2 Å, K at 1.5 Å, As at 2.1 Å", "on_the_relaxed_bare_face": "each element's outermost atom lies at a depth of 0.0 Å for K and 1.1 Å for As", "note": "The lattice lengths are the unstrained crystal's, and the bare levels the strained film's.", "hse06_gap_eV": 1.35, "r2scan_rvv10_gap_without_spin_orbit_coupling_eV": 1.0, "spin_orbit_coupling_included": true, "bare_ionisation_energy_eV": 2.08, "bare_electron_affinity_eV": 0.73}, "fit": "3 cells of KAs(001) on 3 of Sr₄As₂O(101), with [1-10] along [1-1-1], in 123.4 Å² and 201 atoms; the film is strained by +1.0% and −4.1% in the plane and +1.4% along its normal", "values": {"valence_offset_eV": 0.27, "conduction_offset_eV": -0.13, "work_of_separation_J_per_m2": 0.59, "shortest_distance_across_A": 2.73, "interface_dipole_eV": -0.22, "alignment": "between types I and II, as the two conduction edges are nearly level"}, "standard_errors": {}, "definitions": {"valence_offset_eV": "The film's valence edge less the substrate's.", "conduction_offset_eV": "The film's conduction edge less the substrate's.", "work_of_separation_J_per_m2": "The energy to part the interface into two relaxed slabs, with the film still strained.", "shortest_distance_across_A": "The shortest distance between an atom of the substrate and one of the film.", "interface_dipole_eV": "How far joining raises the film's levels against the substrate's, from where a common vacuum level puts them."}, "search": ["the learned potential PET-MAD, with D3's dispersion, relaxed 32 placings of 2 pairs of endings, and has a work of separation of 0.60 J/m² for this one", "Sr₄As₂O ends, before relaxing and in one cell of its face, in SrO, Sr at 0.8 Å, As at 1.7 Å, Sr at 2.3 Å", "KAs ends, before relaxing and in one cell of its face, in K, As at 1.2 Å, K at 1.5 Å, As at 2.1 Å", "KAs is chiral, and the search may have laid it in either hand"], "other_endings": ["in the same DFT with Sr₄As₂O ending in Sr, As at 0.9 Å, Sr at 1.5 Å, As at 2.1 Å, which ranks 0.06 J/m² behind: valence offset +0.09 eV, conduction offset −0.31 eV, dipole −0.79 eV and work of separation 0.53 J/m², with a bare ionisation energy of 2.96 eV for Sr₄As₂O and K–As nearest across (its joined cell's furthest atom, of K, moved 2.48 Å; less sure, for a field in a slab and a rearranged joined cell)"], "bonding": "shortest distance across 2.73 Å (K–O, the film's atom first); contacts within 1.17 times their covalent radii and 0.7 Å of both atoms' shortest: K–O 3.2 per nm² at 2.73–3.14 Å, As–Sr 4.1 per nm² at 2.99–3.48 Å, K–Sr 5.7 per nm² at 3.36–3.96 Å, K–As 4.1 per nm² at 3.43–3.71 Å", "structure": {"cell_A": [[2.419, 8.503, 0.0], [-14.517, 0.0, 0.0], [0.0, 0.0, 60.48]], "symbols": "Sr As Sr As Sr Sr O Sr As Sr As Sr Sr O Sr As Sr As Sr Sr O Sr As Sr As Sr Sr O Sr As Sr As Sr Sr O Sr As Sr As Sr Sr O Sr As Sr As Sr Sr O Sr As Sr As Sr Sr O Sr As Sr As Sr Sr O Sr As Sr As Sr Sr O Sr As Sr As Sr Sr O Sr As Sr As Sr Sr O Sr As Sr As Sr Sr O Sr As Sr As Sr Sr O Sr As Sr As Sr Sr O K As K As As K As K K As K As As K As K K As K As As K As K K As K As As K As K K As K As As K As K K As K As As K As K K As K As As K As K K As K As As K As K K As K As As K As K K As K As As K As K K As K As As K As K K As K As As K As K", "substrate_atoms": 105, "positions_from_the_learned_potential_A": [[-7.27, 1.09, 7.54], [-7.26, 3.87, 8.25], [-9.68, 5.83, 8.25], [-7.27, 8.25, 9.03], [-9.68, 2.75, 10.18], [-7.26, 5.53, 10.8], [-9.68, 5.59, 10.75], [-9.68, 8.13, 11.57], [-7.26, 2.7, 12.49], [-9.68, 4.82, 13.13], [-7.26, 6.94, 13.76], [-9.68, 1.42, 14.64], [-7.26, 4.13, 15.44], [-9.68, 4.13, 15.44], [-9.68, 6.84, 16.25], [-7.26, 1.32, 17.13], [-9.68, 3.44, 17.76], [-7.26, 5.57, 18.39], [-9.68, 0.05, 19.28], [-7.26, 2.75, 20.08], [-9.68, 2.75, 20.08], [-9.68, 5.46, 20.89], [-9.68, 8.44, 21.77], [-9.68, 2.07, 22.4], [-7.26, 4.19, 23.03], [-7.26, 7.17, 23.92], [-7.23, 1.3, 24.72], [-9.67, 1.36, 24.75], [-9.55, 4.0, 25.41], [-9.61, 7.02, 26.29], [-9.59, 0.8, 27.16], [-7.23, 2.89, 27.48], [-7.21, 5.91, 28.18], [-7.2, 0.31, 29.67], [-7.29, 8.08, 29.31], [-2.44, 1.09, 7.54], [-2.42, 3.87, 8.25], [-4.84, 5.83, 8.25], [-2.43, 8.25, 9.03], [-4.84, 2.75, 10.18], [-2.42, 5.53, 10.8], [-4.84, 5.59, 10.75], [-4.84, 8.13, 11.57], [-2.42, 2.7, 12.49], [-4.84, 4.82, 13.13], [-2.42, 6.94, 13.76], [-4.84, 1.42, 14.64], [-2.42, 4.13, 15.44], [-4.84, 4.13, 15.44], [-4.84, 6.84, 16.25], [-2.42, 1.32, 17.13], [-4.84, 3.44, 17.76], [-2.42, 5.57, 18.39], [-4.84, 0.05, 19.28], [-2.42, 2.75, 20.08], [-4.84, 2.75, 20.08], [-4.84, 5.46, 20.89], [-4.84, 8.44, 21.77], [-4.84, 2.07, 22.4], [-2.42, 4.19, 23.03], [-2.42, 7.17, 23.92], [-2.44, 1.33, 24.69], [-4.83, 1.33, 24.7], [-4.83, 4.09, 25.45], [-4.82, 7.06, 26.45], [-4.79, 0.92, 27.16], [-2.38, 2.92, 27.6], [-2.43, 6.1, 28.34], [0.06, 8.39, 29.61], [-2.4, 8.4, 29.27], [-12.11, 1.09, 7.54], [-12.1, 3.87, 8.25], [0.0, 5.83, 8.25], [-12.11, 8.25, 9.03], [-0.0, 2.75, 10.18], [-12.1, 5.53, 10.8], [-0.0, 5.59, 10.75], [-0.0, 8.13, 11.57], [-12.1, 2.7, 12.49], [0.0, 4.82, 13.13], [-12.1, 6.94, 13.76], [0.0, 1.42, 14.64], [-12.1, 4.13, 15.44], [0.0, 4.13, 15.44], [-0.0, 6.84, 16.25], [-12.1, 1.32, 17.13], [-0.0, 3.44, 17.76], [-12.1, 5.57, 18.39], [0.0, 0.05, 19.28], [-12.1, 2.75, 20.08], [-0.0, 2.75, 20.08], [-0.0, 5.46, 20.89], [0.0, 8.44, 21.77], [0.0, 2.07, 22.4], [-12.1, 4.19, 23.03], [-12.1, 7.17, 23.92], [-12.1, 1.37, 24.77], [-0.02, 1.32, 24.73], [-0.15, 4.04, 25.45], [-0.09, 7.07, 26.32], [-0.12, 0.78, 27.12], [-12.16, 2.74, 27.65], [-12.13, 5.81, 27.69], [-9.77, 8.36, 29.22], [-12.15, 7.72, 29.05], [-4.24, 8.33, 52.94], [-7.18, 7.31, 51.87], [-0.93, 6.41, 51.58], [-8.95, 1.11, 51.08], [-5.05, 0.31, 50.11], [-4.93, 6.43, 49.58], [-7.22, 1.21, 49.29], [-7.69, 8.45, 48.14], [-2.27, 7.26, 47.24], [-5.01, 5.72, 46.05], [-7.81, 1.11, 45.73], [-5.57, 3.5, 45.12], [-3.86, 7.11, 44.33], [-7.2, 6.66, 43.75], [-1.73, 6.25, 43.4], [-4.44, 4.69, 42.23], [-6.59, 0.04, 41.38], [-7.07, 7.26, 40.2], [-1.05, 6.19, 39.87], [-8.94, 0.97, 39.26], [-4.99, 0.2, 38.48], [-4.88, 6.31, 37.89], [-7.12, 1.07, 37.55], [-7.64, 8.28, 36.37], [-2.35, 7.06, 35.53], [-4.96, 5.66, 33.96], [-7.87, 1.0, 33.9], [-5.63, 3.37, 33.34], [-3.9, 6.68, 31.99], [-7.37, 6.84, 31.91], [-1.43, 5.96, 31.53], [-4.65, 3.64, 30.07], [-1.01, 2.66, 52.94], [-3.96, 1.65, 51.87], [-12.22, 0.74, 51.58], [-3.31, 3.94, 51.08], [0.59, 3.14, 50.11], [-1.71, 0.76, 49.58], [-1.58, 4.04, 49.29], [-4.46, 2.78, 48.14], [-13.56, 1.6, 47.24], [-1.78, 0.05, 46.05], [-2.16, 3.95, 45.73], [0.07, 6.34, 45.12], [-0.64, 1.44, 44.33], [-3.98, 0.99, 43.75], [-13.02, 0.58, 43.4], [1.2, 7.52, 42.23], [-0.95, 2.87, 41.38], [-3.84, 1.59, 40.2], [-12.34, 0.52, 39.87], [-3.3, 3.8, 39.26], [0.65, 3.03, 38.48], [-1.65, 0.65, 37.89], [-1.48, 3.9, 37.55], [-4.41, 2.62, 36.37], [-13.77, 2.16, 35.12], [0.54, 8.23, 34.35], [-2.33, 3.73, 33.72], [-0.02, 5.93, 33.48], [-0.92, 1.04, 32.52], [-4.27, 0.6, 32.25], [-13.01, 0.69, 31.98], [-12.08, 6.26, 31.38], [-9.88, 5.49, 52.94], [-12.83, 4.48, 51.87], [-6.57, 3.57, 51.58], [-12.18, 6.78, 51.08], [-8.28, 5.98, 50.11], [-10.58, 3.6, 49.58], [-10.45, 6.88, 49.29], [1.18, 5.61, 48.14], [-7.91, 4.43, 47.24], [-10.65, 2.88, 46.05], [-11.03, 6.78, 45.73], [-11.22, 0.67, 45.12], [-9.51, 4.28, 44.33], [-12.85, 3.82, 43.75], [-7.38, 3.41, 43.4], [-10.09, 1.85, 42.23], [-9.82, 5.71, 41.38], [-12.71, 4.42, 40.2], [-6.7, 3.35, 39.87], [-12.17, 6.63, 39.26], [-8.22, 5.87, 38.48], [-10.52, 3.48, 37.89], [-10.35, 6.74, 37.55], [1.23, 5.45, 36.37], [-7.79, 4.4, 35.54], [-10.58, 3.1, 34.44], [-10.86, 6.9, 34.36], [-11.22, 0.9, 33.6], [-9.47, 4.48, 32.72], [-0.03, 3.2, 30.22], [-7.46, 3.47, 31.68], [-10.35, 2.39, 30.55]], "relaxed_positions_A": [[-7.27, 1.09, 7.54], [-7.26, 3.87, 8.25], [-9.68, 5.83, 8.25], [-7.27, 8.25, 9.03], [-9.68, 2.75, 10.18], [-7.26, 5.53, 10.8], [-9.68, 5.59, 10.75], [-9.68, 8.13, 11.57], [-7.26, 2.7, 12.49], [-9.68, 4.82, 13.13], [-7.26, 6.94, 13.76], [-9.68, 1.42, 14.64], [-7.26, 4.13, 15.44], [-9.68, 4.13, 15.44], [-9.68, 6.84, 16.25], [-7.26, 1.32, 17.13], [-9.68, 3.44, 17.76], [-7.26, 5.57, 18.39], [-9.68, 0.05, 19.28], [-7.26, 2.75, 20.08], [-9.68, 2.75, 20.08], [-9.68, 5.46, 20.89], [-9.68, 8.44, 21.77], [-9.68, 2.07, 22.4], [-7.26, 4.19, 23.03], [-7.26, 7.17, 23.92], [-7.23, 1.3, 24.73], [-9.67, 1.39, 24.76], [-9.53, 4.0, 25.4], [-9.61, 7.02, 26.29], [-9.6, 0.82, 27.18], [-7.23, 2.88, 27.5], [-7.21, 5.91, 28.17], [-7.2, 0.28, 29.66], [-7.29, 8.07, 29.33], [-2.44, 1.09, 7.54], [-2.42, 3.87, 8.25], [-4.84, 5.83, 8.25], [-2.43, 8.25, 9.03], [-4.84, 2.75, 10.18], [-2.42, 5.53, 10.8], [-4.84, 5.59, 10.75], [-4.84, 8.13, 11.57], [-2.42, 2.7, 12.49], [-4.84, 4.82, 13.13], [-2.42, 6.94, 13.76], [-4.84, 1.42, 14.64], [-2.42, 4.13, 15.44], [-4.84, 4.13, 15.44], [-4.84, 6.84, 16.25], [-2.42, 1.32, 17.13], [-4.84, 3.44, 17.76], [-2.42, 5.57, 18.39], [-4.84, 0.05, 19.28], [-2.42, 2.75, 20.08], [-4.84, 2.75, 20.08], [-4.84, 5.46, 20.89], [-4.84, 8.44, 21.77], [-4.84, 2.07, 22.4], [-2.42, 4.19, 23.03], [-2.42, 7.17, 23.92], [-2.44, 1.32, 24.7], [-4.83, 1.35, 24.71], [-4.83, 4.09, 25.46], [-4.83, 7.07, 26.45], [-4.8, 0.93, 27.16], [-2.38, 2.92, 27.62], [-2.44, 6.1, 28.34], [0.07, 8.38, 29.57], [-2.41, 8.4, 29.28], [-12.11, 1.09, 7.54], [-12.1, 3.87, 8.25], [0.0, 5.83, 8.25], [-12.11, 8.25, 9.03], [-0.0, 2.75, 10.18], [-12.1, 5.53, 10.8], [-0.0, 5.59, 10.75], [-0.0, 8.13, 11.57], [-12.1, 2.7, 12.49], [0.0, 4.82, 13.13], [-12.1, 6.94, 13.76], [0.0, 1.42, 14.64], [-12.1, 4.13, 15.44], [0.0, 4.13, 15.44], [0.0, 6.84, 16.25], [-12.1, 1.32, 17.13], [0.0, 3.44, 17.76], [-12.1, 5.57, 18.39], [0.0, 0.05, 19.28], [-12.1, 2.75, 20.08], [0.0, 2.75, 20.08], [0.0, 5.46, 20.89], [0.0, 8.44, 21.77], [0.0, 2.07, 22.4], [-12.1, 4.19, 23.03], [-12.1, 7.17, 23.92], [-12.1, 1.37, 24.78], [-0.02, 1.33, 24.74], [-0.15, 4.03, 25.45], [-0.09, 7.06, 26.33], [-0.11, 0.79, 27.12], [-12.16, 2.72, 27.67], [-12.11, 5.79, 27.68], [-9.78, 8.34, 29.23], [-12.15, 7.68, 29.06], [-4.23, 8.33, 52.94], [-7.18, 7.32, 51.87], [-0.92, 6.41, 51.58], [-8.95, 1.11, 51.09], [-5.05, 0.32, 50.12], [-4.93, 6.44, 49.58], [-7.22, 1.21, 49.3], [-7.68, 8.45, 48.14], [-2.26, 7.27, 47.24], [-5.0, 5.72, 46.06], [-7.8, 1.12, 45.73], [-5.57, 3.51, 45.13], [-3.86, 7.12, 44.34], [-7.2, 6.66, 43.75], [-1.73, 6.25, 43.41], [-4.44, 4.69, 42.23], [-6.59, 0.05, 41.39], [-7.07, 7.26, 40.21], [-1.05, 6.19, 39.87], [-8.94, 0.97, 39.27], [-4.99, 0.2, 38.49], [-4.87, 6.32, 37.89], [-7.12, 1.07, 37.55], [-7.64, 8.29, 36.38], [-2.34, 7.04, 35.56], [-4.95, 5.67, 33.95], [-7.87, 1.01, 33.93], [-5.62, 3.37, 33.34], [-3.9, 6.67, 31.97], [-7.37, 6.86, 31.91], [-1.44, 5.94, 31.53], [-4.66, 3.62, 30.07], [-1.01, 2.66, 52.94], [-3.95, 1.65, 51.87], [-12.21, 0.74, 51.58], [-3.3, 3.95, 51.09], [0.59, 3.15, 50.12], [-1.7, 0.77, 49.58], [-1.57, 4.05, 49.3], [-4.46, 2.78, 48.14], [-13.55, 1.6, 47.24], [-1.78, 0.05, 46.06], [-2.16, 3.95, 45.73], [0.08, 6.34, 45.13], [-0.63, 1.45, 44.34], [-3.97, 1.0, 43.75], [-13.02, 0.58, 43.41], [1.21, 7.53, 42.23], [-0.94, 2.88, 41.39], [-3.84, 1.59, 40.21], [-12.34, 0.52, 39.87], [-3.29, 3.81, 39.27], [0.65, 3.04, 38.49], [-1.65, 0.65, 37.89], [-1.47, 3.91, 37.55], [-4.41, 2.62, 36.38], [-13.78, 2.19, 35.12], [0.53, 8.22, 34.34], [-2.34, 3.7, 33.73], [-0.03, 5.92, 33.48], [-0.92, 1.02, 32.52], [-4.27, 0.58, 32.24], [-13.01, 0.69, 31.98], [-12.1, 6.29, 31.41], [-9.88, 5.5, 52.94], [-12.82, 4.48, 51.87], [-6.57, 3.58, 51.58], [-12.17, 6.78, 51.09], [-8.28, 5.98, 50.12], [-10.57, 3.6, 49.58], [-10.44, 6.88, 49.3], [1.19, 5.62, 48.14], [-7.91, 4.43, 47.24], [-10.65, 2.89, 46.06], [-11.03, 6.78, 45.73], [-11.21, 0.68, 45.13], [-9.51, 4.28, 44.34], [-12.84, 3.83, 43.75], [-7.38, 3.42, 43.41], [-10.08, 1.86, 42.23], [-9.82, 5.71, 41.39], [-12.71, 4.43, 40.21], [-6.69, 3.36, 39.87], [-12.16, 6.64, 39.27], [-8.22, 5.87, 38.49], [-10.52, 3.48, 37.89], [-10.34, 6.74, 37.55], [1.23, 5.46, 36.38], [-7.79, 4.39, 35.54], [-10.6, 3.12, 34.44], [-10.87, 6.93, 34.38], [-11.2, 0.92, 33.59], [-9.46, 4.51, 32.72], [-0.02, 3.2, 30.21], [-7.46, 3.48, 31.69], [-10.34, 2.39, 30.55]], "largest_force_eV_per_A": 0.03}, "notes_on_the_results": {"warnings": ["The joined cell has rearranged, moving an atom of K in KAs by 2.6 Å, and another search could end elsewhere."]}, "run_times": ["structure search with the learned potential PET-MAD and D3 (201 atoms): 301 s on 16 vCPUs (AMD EPYC).", "r²SCAN+rVV10 potentials and edges of a bulk crystal in our DFT code, 2 runs (7 to 16 atoms): 9 to 16 s each on 16 vCPUs (Intel Xeon).", "HSE06 band edges of a bulk crystal in our DFT code, 2 runs (7 to 16 atoms): 8 to 13 s each on 16 vCPUs (AMD EPYC).", "r²SCAN+rVV10 relaxation of a slab in our DFT code, 5 runs (96 to 201 atoms): 168 to 819 s each on 16 vCPUs (AMD EPYC, Intel Xeon).", "r²SCAN+rVV10 single point of a slab in our DFT code, 2 runs (201 atoms): 368 to 377 s each on 60 vCPUs (AMD EPYC, Intel Xeon).", "r²SCAN+rVV10 single point of a slab in our DFT code, 3 runs (96 to 105 atoms): 198 to 271 s each on 16 vCPUs (Intel Xeon)."]}